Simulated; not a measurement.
{"subject": "Diffusion of Cu's own atoms along the Σ7 (111) twist boundary of Cu (fcc)", "series": ["Solutes and the host's own atoms diffusing along the Σ7 (111) twist boundary of Cu (fcc), in which the moving element changes", "Diffusion of the host's own atoms along grain boundaries of Cu (fcc), in which the boundary changes", "Diffusion of the host's own atoms along the Σ7 (111) twist boundary of metals, in which the host changes"], "method": "Plane-wave PAW r²SCAN, at a cutoff of 450 eV, with no spin–orbit coupling, zero-point energy, tunnelling or entropy. The periodic cell has 273 sites and one defect, 11.6 Å from its images. Its size is fixed, as are the atoms at its second boundary, 14.6 Å away on one side and 12.5 Å on the other side. The perfect crystal's cell has 108 sites, and meshes that are about as dense. A learned potential proposed the defect's forms and the hops between them, some of several atoms at once, within about 4.5 Å of the boundary. An optimiser of ours then relaxed on r²SCAN's forces the forms that might be lowest, and the forms and saddles of the lowest routes, aiming at 0.03 eV/Å, on 4 k-points and with a Gaussian smearing of 0.25 eV. Those runs had no spin. Each relaxed hop was traced from end to end, in steps that move no atom by more than about 1 Å, so a short one may have no points but its ends and its top. No frequencies were calculated. Each energy is a single point on 20 k-points, with a search for lower electronic states, extrapolated from a smearing of 0.15 eV. There the program solves a few k-points and interpolates to the rest, and the search's trials take a coarser mesh. The other methods are such single points on r²SCAN's deciding structures, on 20 k-points, scaled to their own volume of Cu: PBEsol (360 eV, lengths × 0.9964) and RPBE (360 eV, lengths × 1.0269). Lengths, charges and moments are r²SCAN's. A route is a chain of hops that carries the defect on without end, at least partly along the named direction, and its migration barrier is its highest point over that defect's lowest form. An activation energy adds the cost of forming that defect, with the host's atoms taken from or given to the perfect crystal.", "known_errors": "In random cases without a gap, a second search, twice as hard and on another potential, changed the easiest direction's value by 0.03 eV on average (2% of the mean value), and by over 0.1 eV in 4 of 32, and the other direction's by 0.02 eV on average (1% of the mean value), and by over 0.1 eV in 3 of 32. In tests, mostly of metals' grain boundaries, a new search in a cell of about twice the area changed the easiest direction's value by 0.15 eV on average (8% of the mean value), and by over 0.1 eV in 7 of 12, and the other direction's by 0.13 eV on average (6% of the mean value), and by over 0.1 eV in 3 of 11. One ordered boundary or interface at 0 K isn't a real one, which is more disordered and has many routes.", "lab_check": "This sort missed its lab check, of activation energies in metals. Differences between guests in one metal were off by 0.41 eV, or 148% of their measured size. Differences between metals' self-diffusion were off by 0.50 eV, or 54% of their measured size. Most guests' measurements are of the triple product, which includes segregation, and were compared with the route's top over the guest in the perfect crystal. The median of three of our higher-energy boundaries stood for a polycrystal. Each was taken in its easiest direction, though a real polycrystal needs the harder ones too.", "clean_boundary": {"method": "r²SCAN", "crystal": "fcc", "sigma": 7, "disorientation_deg": 38.21, "energy_J_m2": 0.41, "excess_volume_A": 0.11, "work_of_separation_J_m2": 2.73, "roomiest_hole_radius_A": 1.83, "roomiest_hole_radius_in_the_bulk_A": 1.79, "repeat_in_coincidence_cells": 1, "found_by": "A search of 3,445 trials on interatomic potentials, ranked by the learned PET-MAD, varied the grains' slide, the boundary's number of atoms and its repeat, at the crystal's composition. r²SCAN relaxed the lowest candidates, and this is the lowest of those that ended soundly, or the simplest that ties with it. Another form lies within 3% of its energy."}, "in_the_perfect_crystal": [{"defect": "the Cu vacancy", "searched": {"PET-MAD": {"starts": 5, "forms": 1, "paths": 1}, "r²SCAN": {"forms": 1, "paths": 1}}, "forms": [{"form": "A", "emptiest_Cu_site_before_it_was_emptied": {"neighbours_A": {"Cu": [2.53, 2.53, 2.53, 2.53, 2.53, 2.53, 2.53, 2.53, 2.53, 2.53, 2.53, 2.53]}, "next_atom_beyond_those_A": 3.58, "Voronoi_volume_A3": 11.4}, "nearest_atom_to_that_site_now_A": 2.5, "over_the_lowest_form_eV": {"r²SCAN": 0.0}}], "formation_energy_eV": {"r²SCAN": 1.16, "PBEsol": 1.26, "RPBE": 1.01}, "main_hops": [{"hop": 1, "between_forms": ["A", "A"], "atoms_that_move_A": [["Cu", 2.47]], "Cu_at_the_top": {"neighbours_A": {"Cu": [2.34, 2.34, 2.34, 2.34, 2.71, 2.72, 2.72, 2.72]}, "next_atom_beyond_those_A": 3.31, "Voronoi_volume_A3": 14.4, "Bader_charge_e": 0.08}, "top_over_its_two_ends_eV": {"r²SCAN": [0.8, 0.8]}, "top_over_the_lowest_form_eV": {"r²SCAN": 0.8}}], "lowest_route_in_any_direction": {"hops_in_a_repeat": 1, "repeat_A": 2.53, "highest_hop": 1, "migration_barrier_eV": {"r²SCAN": 0.8, "PBEsol": 0.81, "RPBE": 0.69}}}, {"defect": "the Cu interstitial", "searched": {"PET-MAD": {"starts": 36, "forms": 2, "paths": 381}, "r²SCAN": {"forms": 1, "paths": 1, "further_tops_looked_at": 4}}, "forms": [{"form": "A", "Cu_atom_farthest_off_a_site": {"neighbours_A": {"Cu": [2.1, 2.23, 2.23, 2.23, 2.23, 2.5, 2.64, 2.64, 2.64, 2.64]}, "next_atom_beyond_those_A": 3.61, "Voronoi_volume_A3": 10.1, "from_the_nearest_Cu_site_A": 1.05, "Bader_charge_e": -0.12}, "host_atoms_well_off_their_sites": 2, "over_the_lowest_form_eV": {"r²SCAN": 0.0}}], "formation_energy_eV": {"r²SCAN": 3.5, "PBEsol": 3.62, "RPBE": 3.05}, "main_hops": [{"hop": 1, "between_forms": ["A", "A"], "atoms_that_move_A": [["Cu", 1.7], ["Cu", 1.7], ["Cu", 1.02], ["Cu", 1.01]], "Cu_at_the_top": {"neighbours_A": {"Cu": [2.13, 2.14, 2.21, 2.21, 2.32, 2.32, 2.59, 2.59]}, "next_atom_beyond_those_A": 3.11, "Voronoi_volume_A3": 10.1, "Bader_charge_e": -0.12}, "top_over_its_two_ends_eV": {"r²SCAN": [0.13, 0.13]}, "top_over_the_lowest_form_eV": {"r²SCAN": 0.13}}], "lowest_route_in_any_direction": {"hops_in_a_repeat": 2, "repeat_A": 7.15, "highest_hop": 1, "migration_barrier_eV": {"r²SCAN": 0.13, "PBEsol": 0.14, "RPBE": 0.12}}}], "at_the_boundary": [{"defect": "the Cu vacancy", "searched": {"PET-MAD": {"starts": 60, "forms": 27, "paths": 142}, "r²SCAN": {"forms": 8, "paths": 3, "further_tops_looked_at": 8}}, "forms": [{"form": "A", "emptiest_Cu_site_before_it_was_emptied": {"height_A": 1.13, "neighbours_A": {"Cu": [2.35, 2.48, 2.48, 2.49, 2.49, 2.53, 2.54, 2.55, 2.57, 2.58]}, "next_atom_beyond_those_A": 2.97, "Voronoi_volume_A3": 11.9}, "nearest_atom_to_that_site_now_A": 1.19, "host_atoms_well_off_their_sites": 1, "over_the_lowest_form_eV": {"r²SCAN": 0.0}}, {"form": "B", "emptiest_Cu_site_before_it_was_emptied": {"height_A": 1.12, "neighbours_A": {"Cu": [2.35, 2.47, 2.48, 2.49, 2.5, 2.54, 2.54, 2.55, 2.57, 2.58, 2.85]}, "next_atom_beyond_those_A": 3.15, "Voronoi_volume_A3": 11.8}, "nearest_atom_to_that_site_now_A": 1.19, "host_atoms_well_off_their_sites": 1, "over_the_lowest_form_eV": {"r²SCAN": 0.06}}, {"form": "C", "emptiest_Cu_site_before_it_was_emptied": {"height_A": 1.11, "neighbours_A": {"Cu": [2.35, 2.47, 2.47, 2.49, 2.5, 2.54, 2.54, 2.55, 2.57, 2.59, 2.84]}, "next_atom_beyond_those_A": 3.13, "Voronoi_volume_A3": 11.8}, "nearest_atom_to_that_site_now_A": 1.2, "host_atoms_well_off_their_sites": 1, "over_the_lowest_form_eV": {"r²SCAN": 0.07}}, {"form": "D", "emptiest_Cu_site_before_it_was_emptied": {"height_A": 1.07, "neighbours_A": {"Cu": [2.42, 2.47, 2.48, 2.49, 2.53, 2.55, 2.56, 2.57, 2.57, 2.59, 2.59, 2.85]}, "next_atom_beyond_those_A": 3.32, "Voronoi_volume_A3": 11.7}, "nearest_atom_to_that_site_now_A": 1.99, "over_the_lowest_form_eV": {"r²SCAN": 0.29}}, {"form": "E", "emptiest_Cu_site_before_it_was_emptied": {"height_A": 1.07, "neighbours_A": {"Cu": [2.42, 2.47, 2.47, 2.49, 2.52, 2.55, 2.55, 2.56, 2.56, 2.57, 2.59]}, "next_atom_beyond_those_A": 2.98, "Voronoi_volume_A3": 11.7}, "nearest_atom_to_that_site_now_A": 2.02, "over_the_lowest_form_eV": {"r²SCAN": 0.3}}, {"form": "F", "emptiest_Cu_site_before_it_was_emptied": {"height_A": 1.05, "neighbours_A": {"Cu": [2.47, 2.5, 2.5, 2.51, 2.55, 2.55, 2.56, 2.56, 2.56, 2.56, 2.57, 2.59]}, "next_atom_beyond_those_A": 3.61, "Voronoi_volume_A3": 11.6}, "nearest_atom_to_that_site_now_A": 2.34, "over_the_lowest_form_eV": {"r²SCAN": 0.42}}], "formation_energy_eV": {"r²SCAN": 0.76, "PBEsol": 0.82, "RPBE": 0.63}, "main_hops": [{"hop": 1, "between_forms": ["A", "B"], "atoms_that_move_A": [["Cu", 2.55], ["Cu", 1.2], ["Cu", 1.15]], "Cu_at_the_top": {"height_A": 1.07, "neighbours_A": {"Cu": [2.31, 2.36, 2.4, 2.42, 2.43, 2.64, 2.68, 2.86]}, "next_atom_beyond_those_A": 3.15, "Voronoi_volume_A3": 13.9, "Bader_charge_e": 0.04}, "top_over_its_two_ends_eV": {"r²SCAN": [0.49, 0.43]}, "top_over_the_lowest_form_eV": {"r²SCAN": 0.49}}, {"hop": 2, "between_forms": ["A", "F"], "atoms_that_move_A": [["Cu", 2.27], ["Cu", 1.17]], "Cu_at_the_top": {"height_A": 1.04, "neighbours_A": {"Cu": [2.32, 2.37, 2.4, 2.43, 2.53, 2.55, 2.66, 2.78]}, "next_atom_beyond_those_A": 3.17, "Voronoi_volume_A3": 14.0, "Bader_charge_e": 0.05}, "top_over_its_two_ends_eV": {"r²SCAN": [0.62, 0.2]}, "top_over_the_lowest_form_eV": {"r²SCAN": 0.62}}, {"hop": 3, "between_forms": ["B", "F"], "atoms_that_move_A": [["Cu", 2.19], ["Cu", 1.15]], "Cu_at_the_top": {"height_A": 1.03, "neighbours_A": {"Cu": [2.32, 2.36, 2.4, 2.47, 2.5, 2.51, 2.68, 2.78]}, "next_atom_beyond_those_A": 3.2, "Voronoi_volume_A3": 14.0, "Bader_charge_e": 0.05}, "top_over_its_two_ends_eV": {"r²SCAN": [0.6, 0.24]}, "top_over_the_lowest_form_eV": {"r²SCAN": 0.66}}], "lowest_route_along_[3-2-1]": {"hops_in_a_repeat": 3, "repeat_A": {"[3-2-1]": 3.34, "[14-5]": 5.79}, "highest_hop": 3, "migration_barrier_eV": {"r²SCAN": 0.66, "PBEsol": 0.69, "RPBE": 0.58}}, "lowest_route_along_[14-5]": {"hops_in_a_repeat": 3, "repeat_A": {"[3-2-1]": 3.34, "[14-5]": 5.79}, "highest_hop": 3, "migration_barrier_eV": {"r²SCAN": 0.66, "PBEsol": 0.69, "RPBE": 0.58}}}, {"defect": "the Cu interstitial", "searched": {"PET-MAD": {"starts": 243, "forms": 30, "paths": 671}, "r²SCAN": {"forms": 8, "paths": 4, "further_tops_looked_at": 20}}, "forms": [{"form": "A", "Cu_atom_farthest_off_a_site": {"height_A": 0.94, "neighbours_A": {"Cu": [2.17, 2.17, 2.18]}, "next_atom_beyond_those_A": 2.54, "Voronoi_volume_A3": 10.8, "from_the_nearest_Cu_site_A": 1.42, "Bader_charge_e": -0.05}, "host_atoms_well_off_their_sites": 2, "over_the_lowest_form_eV": {"r²SCAN": 0.0}}, {"form": "B", "Cu_atom_farthest_off_a_site": {"height_A": 0.62, "neighbours_A": {"Cu": [2.16, 2.2, 2.2, 2.35, 2.37, 2.37, 2.45, 2.69, 2.71]}, "next_atom_beyond_those_A": 3.14, "Voronoi_volume_A3": 10.7, "from_the_nearest_Cu_site_A": 1.14, "Bader_charge_e": -0.08}, "host_atoms_well_off_their_sites": 2, "over_the_lowest_form_eV": {"r²SCAN": 0.06}}, {"form": "C", "Cu_atom_farthest_off_a_site": {"height_A": 0.64, "neighbours_A": {"Cu": [2.17, 2.2, 2.21, 2.35, 2.37, 2.38, 2.45, 2.65, 2.77]}, "next_atom_beyond_those_A": 3.13, "Voronoi_volume_A3": 10.7, "from_the_nearest_Cu_site_A": 1.13, "Bader_charge_e": -0.08}, "host_atoms_well_off_their_sites": 2, "over_the_lowest_form_eV": {"r²SCAN": 0.06}}, {"form": "D", "Cu_atom_farthest_off_a_site": {"height_A": 1.18, "neighbours_A": {"Cu": [2.16, 2.21, 2.23, 2.39, 2.43, 2.53, 2.55, 2.57, 2.7]}, "next_atom_beyond_those_A": 2.83, "Voronoi_volume_A3": 10.8, "from_the_nearest_Cu_site_A": 1.11, "Bader_charge_e": -0.06}, "host_atoms_well_off_their_sites": 2, "over_the_lowest_form_eV": {"r²SCAN": 0.06}}, {"form": "E", "Cu_atom_farthest_off_a_site": {"height_A": 0.9, "neighbours_A": {"Cu": [2.18, 2.19, 2.28, 2.36, 2.39, 2.4, 2.43]}, "next_atom_beyond_those_A": 2.73, "Voronoi_volume_A3": 10.8, "from_the_nearest_Cu_site_A": 1.19, "Bader_charge_e": -0.05}, "host_atoms_well_off_their_sites": 3, "over_the_lowest_form_eV": {"r²SCAN": 0.12}}], "formation_energy_eV": {"r²SCAN": 2.38, "PBEsol": 2.47, "RPBE": 2.09}, "main_hops": [{"hop": 1, "between_forms": ["A", "E"], "atoms_that_move_A": [["Cu", 0.81]], "Cu_at_the_top": {"height_A": 0.89, "neighbours_A": {"Cu": [2.17, 2.2, 2.28, 2.35, 2.39, 2.4, 2.43]}, "next_atom_beyond_those_A": 2.69, "Voronoi_volume_A3": 10.8, "Bader_charge_e": -0.05}, "top_over_its_two_ends_eV": {"r²SCAN": [0.12, 0.0]}, "top_over_the_lowest_form_eV": {"r²SCAN": 0.12}}, {"hop": 2, "between_forms": ["A", "D"], "atoms_that_move_A": [["Cu", 1.49], ["Cu", 1.46], ["Cu", 1.19], ["Cu", 1.05], ["Cu", 0.88], ["Cu", 0.8]], "Cu_at_the_top": {"height_A": 0.84, "neighbours_A": {"Cu": [2.18, 2.21, 2.28, 2.36, 2.39, 2.41, 2.45, 2.55]}, "next_atom_beyond_those_A": 2.9, "Voronoi_volume_A3": 10.8, "Bader_charge_e": -0.06}, "top_over_its_two_ends_eV": {"r²SCAN": [0.13, 0.07]}, "top_over_the_lowest_form_eV": {"r²SCAN": 0.13}}, {"hop": 3, "between_forms": ["E", "D"], "atoms_that_move_A": [["Cu", 1.68], ["Cu", 1.55], ["Cu", 1.4], ["Cu", 1.11], ["Cu", 1.06]], "Cu_at_the_top": {"height_A": 0.75, "neighbours_A": {"Cu": [2.18, 2.24, 2.25, 2.35, 2.38, 2.45, 2.52, 2.58, 2.69]}, "next_atom_beyond_those_A": 2.94, "Voronoi_volume_A3": 10.8, "Bader_charge_e": -0.06}, "top_over_its_two_ends_eV": {"r²SCAN": [0.04, 0.1]}, "top_over_the_lowest_form_eV": {"r²SCAN": 0.16}}], "lowest_route_along_[3-2-1]": {"hops_in_a_repeat": 3, "repeat_A": {"[3-2-1]": 6.69, "[14-5]": 11.59}, "highest_hop": 3, "migration_barrier_eV": {"r²SCAN": 0.16, "PBEsol": 0.16, "RPBE": 0.13}}, "lowest_route_along_[14-5]": {"hops_in_a_repeat": 3, "repeat_A": {"[3-2-1]": 6.69, "[14-5]": 11.59}, "highest_hop": 3, "migration_barrier_eV": {"r²SCAN": 0.16, "PBEsol": 0.16, "RPBE": 0.13}}}], "result": {"in the perfect crystal": {"carried_in_r²SCAN_by": "the Cu vacancy", "activation_energy_eV": {"r²SCAN": 1.96, "PBEsol": 2.07, "RPBE": 1.69}}, "along [3-2-1]": {"carried_in_r²SCAN_by": "the Cu vacancy", "activation_energy_eV": {"r²SCAN": 1.42, "PBEsol": 1.51, "RPBE": 1.21}}, "along [14-5]": {"carried_in_r²SCAN_by": "the Cu vacancy", "activation_energy_eV": {"r²SCAN": 1.42, "PBEsol": 1.51, "RPBE": 1.21}}, "easiest_direction_less_the_perfect_crystal_eV": {"r²SCAN": -0.54, "PBEsol": -0.56, "RPBE": -0.48}, "agreement": "The methods agree on the sign. In r²SCAN, PBEsol and RPBE the activation energy is lower along the boundary. They span 0.08 eV, or 14% of the largest.", "log10_rates": {"about": "The common logarithm of (kT/h) exp(−E/kT), per second, with that activation energy as E. The prefactor is assumed, and entropies and correlation are left out, so it may be off by a few powers of ten.", "at_100_C": {"easiest direction": {"r²SCAN": -6.3, "PBEsol": -7.5, "RPBE": -3.5, "spread": 4.0}, "perfect crystal": {"r²SCAN": -13.6, "PBEsol": -15.1, "RPBE": -9.9, "spread": 5.2}}, "at_400_C": {"easiest direction": {"r²SCAN": 2.5, "PBEsol": 1.8, "RPBE": 4.1, "spread": 2.3}, "perfect crystal": {"r²SCAN": -1.5, "PBEsol": -2.4, "RPBE": 0.5, "spread": 2.9}}}}, "structures": {"of": "the Cu vacancy, at the boundary, relaxed in r²SCAN", "cell_A": [[10.0342, 5.7932, 0.0], [-10.0342, 5.7932, 0.0], [0.9193, 1.8469, 27.0566]], "boundary_at_z_A": 13.53, "symbols": "Cu Cu Cu Cu Cu Cu Cu Cu Cu Cu Cu Cu Cu Cu Cu Cu Cu Cu Cu Cu Cu Cu Cu Cu Cu Cu Cu Cu Cu Cu Cu Cu Cu Cu Cu Cu Cu Cu Cu Cu Cu Cu Cu Cu Cu Cu Cu Cu Cu Cu Cu Cu Cu Cu Cu Cu Cu Cu Cu Cu Cu Cu Cu Cu Cu Cu Cu Cu Cu Cu Cu Cu Cu Cu Cu Cu Cu Cu Cu Cu Cu Cu Cu Cu Cu Cu Cu Cu Cu Cu Cu Cu Cu Cu Cu Cu Cu Cu Cu Cu Cu Cu Cu Cu Cu Cu Cu Cu Cu Cu Cu Cu Cu Cu Cu Cu Cu Cu Cu Cu Cu Cu Cu Cu Cu Cu Cu Cu Cu Cu Cu Cu Cu Cu Cu Cu Cu Cu Cu Cu Cu Cu Cu Cu Cu Cu Cu Cu Cu Cu Cu Cu Cu Cu Cu Cu Cu Cu Cu Cu Cu Cu Cu Cu Cu Cu Cu Cu Cu Cu Cu Cu Cu Cu Cu Cu Cu Cu Cu Cu Cu Cu Cu Cu Cu Cu Cu Cu Cu Cu Cu Cu Cu Cu Cu Cu Cu Cu Cu Cu Cu Cu Cu Cu Cu Cu Cu Cu Cu Cu Cu Cu Cu Cu Cu Cu Cu Cu Cu Cu Cu Cu Cu Cu Cu Cu Cu Cu Cu Cu Cu Cu Cu Cu Cu Cu Cu Cu Cu Cu Cu Cu Cu Cu Cu Cu Cu Cu Cu Cu Cu Cu Cu Cu Cu Cu Cu Cu Cu Cu Cu Cu Cu Cu Cu Cu Cu Cu Cu Cu Cu Cu", "lowest_form_A": [[2.63, 9.51, 0.02], [-1.21, 6.23, 0.03], [-1.62, 8.68, 0.04], [0.7, 7.83, 0.04], [3.05, 7.07, 0.09], [0.29, 10.39, 0.09], [4.54, 11.11, 0.11], [2.14, 7.75, 24.89], [0.64, 11.78, 24.91], [4.57, 8.46, 24.91], [4.97, 11.02, 24.96], [2.66, 10.17, 24.96], [3.07, 12.63, 24.96], [0.22, 9.35, 24.98], [5.98, 3.72, 0.02], [2.14, 0.43, 0.03], [1.72, 2.89, 0.04], [4.04, 2.04, 0.04], [6.39, 1.28, 0.09], [3.64, 4.6, 0.09], [7.89, 5.32, 0.11], [5.48, 1.95, 24.89], [3.98, 5.99, 24.91], [7.92, 2.67, 24.91], [8.32, 5.23, 24.96], [6.0, 4.37, 24.96], [6.42, 6.84, 24.96], [3.56, 3.55, 24.98], [9.32, 9.51, 0.02], [5.48, 6.23, 0.03], [5.07, 8.68, 0.04], [7.38, 7.83, 0.04], [9.74, 7.07, 0.09], [6.98, 10.39, 0.09], [11.24, 11.11, 0.11], [8.83, 7.75, 24.89], [7.33, 11.78, 24.91], [11.26, 8.46, 24.91], [11.66, 11.02, 24.96], [9.34, 10.17, 24.96], [9.76, 12.63, 24.96], [6.91, 9.35, 24.98], [1.2, 9.21, 2.11], [3.59, 8.4, 2.12], [3.09, 10.87, 2.12], [-0.71, 7.56, 2.12], [-2.63, 5.92, 2.13], [1.67, 6.73, 2.14], [5.51, 10.04, 2.14], [1.67, 10.57, 4.19], [2.15, 8.09, 4.19], [-2.15, 7.27, 4.19], [4.06, 9.75, 4.19], [0.24, 6.43, 4.19], [-0.23, 8.92, 4.19], [5.98, 11.4, 4.2], [2.15, 11.93, 6.26], [2.63, 9.45, 6.26], [3.11, 6.96, 6.25], [-1.68, 8.62, 6.26], [0.24, 10.27, 6.26], [0.72, 7.79, 6.26], [4.54, 11.1, 6.27], [0.72, 11.63, 8.34], [3.1, 10.81, 8.34], [3.58, 8.32, 8.31], [5.5, 9.97, 8.32], [-0.72, 7.49, 8.32], [1.19, 9.15, 8.33], [1.68, 6.67, 8.32], [-2.17, 7.2, 10.37], [1.68, 10.52, 10.41], [5.97, 11.31, 10.38], [4.06, 9.69, 10.38], [3.57, 12.16, 10.43], [-0.25, 8.84, 10.39], [2.15, 8.03, 10.4], [3.08, 6.83, 12.44], [0.3, 10.16, 12.43], [2.67, 9.4, 12.44], [-1.74, 8.56, 12.46], [4.53, 11.06, 12.46], [0.71, 7.75, 12.47], [3.99, 9.99, 14.57], [1.61, 9.22, 14.57], [4.52, 12.45, 14.59], [-0.68, 8.32, 14.6], [-0.24, 10.91, 14.6], [3.61, 7.57, 14.62], [2.13, 11.75, 13.54], [-1.2, 9.71, 16.64], [3.08, 8.88, 16.66], [3.56, 11.36, 16.63], [0.72, 8.05, 16.66], [5.96, 12.19, 16.67], [-1.68, 7.22, 16.69], [1.19, 10.54, 16.63], [4.52, 8.58, 18.74], [5.0, 11.06, 18.72], [2.14, 7.75, 18.74], [2.61, 10.23, 18.72], [3.09, 12.71, 18.72], [0.23, 9.4, 18.73], [0.7, 11.88, 18.72], [3.57, 7.45, 20.8], [4.04, 9.94, 20.8], [4.52, 12.42, 20.8], [1.66, 9.1, 20.8], [2.13, 11.58, 20.8], [-0.73, 8.28, 20.8], [-0.25, 10.76, 20.8], [3.1, 8.82, 22.86], [5.95, 12.12, 22.86], [1.65, 12.93, 22.86], [3.56, 11.29, 22.87], [0.68, 7.98, 22.88], [1.18, 10.45, 22.88], [-1.2, 9.64, 22.88], [4.55, 3.41, 2.11], [6.94, 2.61, 2.12], [6.44, 5.08, 2.12], [2.63, 1.77, 2.12], [0.72, 0.13, 2.14], [5.01, 0.94, 2.14], [8.86, 4.24, 2.14], [5.02, 4.78, 4.18], [5.5, 2.3, 4.19], [1.2, 1.47, 4.2], [7.41, 3.95, 4.19], [3.58, 0.64, 4.2], [3.11, 3.12, 4.19], [9.32, 5.61, 4.2], [5.5, 6.14, 6.25], [5.97, 3.65, 6.25], [6.45, 1.17, 6.26], [1.68, 2.82, 6.26], [3.58, 4.48, 6.25], [4.06, 1.99, 6.26], [7.88, 5.31, 6.26], [4.06, 5.84, 8.31], [6.45, 5.01, 8.31], [6.92, 2.53, 8.32], [8.83, 4.18, 8.32], [2.62, 1.69, 8.34], [4.53, 3.35, 8.32], [5.01, 0.87, 8.34], [1.2, 1.38, 10.42], [5.02, 4.71, 10.37], [9.32, 5.52, 10.38], [7.4, 3.89, 10.38], [6.94, 6.37, 10.37], [3.09, 3.04, 10.4], [5.47, 2.23, 10.41], [5.5, 6.11, 12.37], [6.4, 1.05, 12.44], [3.63, 4.35, 12.43], [6.0, 3.61, 12.46], [1.62, 2.7, 12.48], [7.91, 5.26, 12.46], [4.0, 1.92, 12.49], [7.39, 4.17, 14.58], [4.95, 3.35, 14.6], [7.89, 6.66, 14.6], [2.66, 2.52, 14.62], [3.06, 5.08, 14.62], [6.97, 1.76, 14.62], [5.48, 5.8, 14.69], [2.13, 3.89, 16.66], [6.44, 3.09, 16.67], [6.93, 5.55, 16.68], [4.05, 2.24, 16.68], [9.31, 6.4, 16.67], [1.67, 1.41, 16.65], [4.51, 4.72, 16.69], [7.87, 2.79, 18.73], [8.35, 5.27, 18.74], [5.48, 1.96, 18.74], [5.96, 4.43, 18.75], [6.43, 6.92, 18.75], [3.57, 3.6, 18.75], [4.05, 6.09, 18.75], [6.91, 1.66, 20.8], [7.39, 4.14, 20.81], [7.86, 6.62, 20.81], [5.0, 3.31, 20.81], [5.48, 5.79, 20.81], [2.61, 2.48, 20.8], [3.09, 4.96, 20.81], [6.45, 3.02, 22.86], [9.29, 6.33, 22.86], [5.0, 7.14, 22.87], [6.91, 5.5, 22.88], [4.03, 2.19, 22.88], [4.53, 4.65, 22.88], [2.14, 3.85, 22.88], [7.9, 9.21, 2.11], [10.28, 8.4, 2.12], [9.78, 10.87, 2.12], [5.98, 7.56, 2.12], [4.06, 5.92, 2.13], [8.36, 6.73, 2.14], [12.2, 10.04, 2.14], [8.36, 10.57, 4.19], [8.85, 8.09, 4.19], [4.54, 7.27, 4.19], [10.76, 9.75, 4.19], [6.93, 6.43, 4.19], [6.46, 8.91, 4.19], [12.67, 11.4, 4.19], [8.84, 11.93, 6.25], [9.32, 9.44, 6.26], [9.8, 6.96, 6.26], [5.02, 8.62, 6.25], [6.93, 10.27, 6.25], [7.41, 7.79, 6.25], [11.23, 11.1, 6.26], [7.4, 11.62, 8.32], [9.8, 10.8, 8.32], [10.28, 8.32, 8.34], [12.18, 9.97, 8.32], [5.97, 7.49, 8.31], [7.89, 9.14, 8.32], [8.37, 6.66, 8.32], [4.53, 7.2, 10.36], [8.37, 10.49, 10.37], [12.67, 11.32, 10.38], [10.76, 9.67, 10.4], [10.29, 12.16, 10.38], [6.45, 8.83, 10.39], [8.85, 8.01, 10.41], [8.84, 11.9, 12.37], [9.81, 6.8, 12.45], [6.98, 10.16, 12.43], [9.37, 9.39, 12.46], [4.96, 8.57, 12.45], [11.25, 11.04, 12.47], [7.4, 7.75, 12.48], [10.73, 9.96, 14.59], [8.29, 9.15, 14.6], [11.24, 12.46, 14.59], [5.99, 8.31, 14.6], [6.39, 10.87, 14.61], [10.32, 7.56, 14.62], [8.82, 11.6, 14.69], [5.46, 9.7, 16.64], [9.77, 8.88, 16.67], [10.28, 11.35, 16.68], [7.38, 8.03, 16.68], [12.65, 12.19, 16.68], [5.0, 7.22, 16.69], [7.85, 10.52, 16.69], [11.21, 8.57, 18.73], [11.7, 11.05, 18.74], [8.82, 7.75, 18.74], [9.3, 10.23, 18.74], [9.79, 12.71, 18.74], [6.9, 9.4, 18.74], [7.39, 11.89, 18.74], [10.26, 7.45, 20.79], [10.74, 9.93, 20.8], [11.21, 12.42, 20.81], [8.34, 9.1, 20.81], [8.82, 11.58, 20.8], [5.95, 8.28, 20.81], [6.43, 10.76, 20.8], [9.79, 8.81, 22.86], [12.64, 12.12, 22.86], [8.34, 12.93, 22.86], [10.25, 11.29, 22.87], [7.37, 7.98, 22.88], [7.87, 10.45, 22.88], [5.48, 9.65, 22.88]], "top_of_the_easiest_route_A": [[2.63, 9.51, 0.02], [-1.21, 6.23, 0.03], [-1.62, 8.68, 0.04], [0.7, 7.83, 0.04], [3.05, 7.07, 0.09], [0.29, 10.39, 0.09], [4.54, 11.11, 0.11], [2.14, 7.75, 24.89], [0.64, 11.78, 24.91], [4.57, 8.46, 24.91], [4.97, 11.02, 24.96], [2.66, 10.17, 24.96], [3.07, 12.63, 24.96], [0.22, 9.35, 24.98], [5.98, 3.72, 0.02], [2.14, 0.43, 0.03], [1.72, 2.89, 0.04], [4.04, 2.04, 0.04], [6.39, 1.28, 0.09], [3.64, 4.6, 0.09], [7.89, 5.32, 0.11], [5.48, 1.95, 24.89], [3.98, 5.99, 24.91], [7.92, 2.67, 24.91], [8.32, 5.23, 24.96], [6.0, 4.37, 24.96], [6.42, 6.84, 24.96], [3.56, 3.55, 24.98], [9.32, 9.51, 0.02], [5.48, 6.23, 0.03], [5.07, 8.68, 0.04], [7.38, 7.83, 0.04], [9.74, 7.07, 0.09], [6.98, 10.39, 0.09], [11.24, 11.11, 0.11], [8.83, 7.75, 24.89], [7.33, 11.78, 24.91], [11.26, 8.46, 24.91], [11.66, 11.02, 24.96], [9.34, 10.17, 24.96], [9.76, 12.63, 24.96], [6.91, 9.35, 24.98], [1.23, 9.23, 2.11], [3.61, 8.43, 2.12], [3.11, 10.9, 2.12], [-0.69, 7.58, 2.12], [-2.61, 5.95, 2.13], [1.69, 6.76, 2.14], [5.53, 10.06, 2.14], [1.71, 10.62, 4.19], [2.19, 8.14, 4.19], [-2.11, 7.32, 4.19], [4.1, 9.8, 4.19], [0.28, 6.48, 4.2], [-0.19, 8.96, 4.19], [6.01, 11.45, 4.19], [2.21, 12.01, 6.26], [2.68, 9.52, 6.27], [3.16, 7.04, 6.27], [-1.62, 8.69, 6.25], [0.3, 10.35, 6.26], [0.78, 7.87, 6.27], [4.59, 11.18, 6.26], [0.79, 11.73, 8.32], [3.18, 10.91, 8.33], [3.65, 8.42, 8.35], [5.56, 10.07, 8.32], [-0.65, 7.59, 8.32], [1.27, 9.24, 8.35], [1.75, 6.77, 8.35], [-2.08, 7.32, 10.36], [1.77, 10.63, 10.4], [6.05, 11.43, 10.37], [4.14, 9.81, 10.4], [3.68, 12.29, 10.39], [-0.16, 8.96, 10.4], [2.25, 8.15, 10.47], [2.25, 12.08, 12.42], [3.21, 7.0, 12.67], [0.4, 10.32, 12.44], [2.74, 9.56, 12.54], [-1.64, 8.7, 12.45], [4.64, 11.15, 12.5], [0.81, 7.87, 12.5], [3.79, 8.49, 14.56], [1.46, 9.04, 14.61], [4.46, 12.35, 14.61], [-0.81, 8.12, 14.61], [-0.37, 10.71, 14.64], [2.11, 11.38, 14.65], [-1.3, 9.58, 16.66], [2.95, 8.78, 16.74], [3.52, 11.21, 16.66], [0.61, 7.92, 16.69], [5.89, 12.04, 16.67], [-1.76, 7.08, 16.7], [1.09, 10.42, 16.7], [4.46, 8.48, 18.72], [4.95, 10.96, 18.73], [2.06, 7.66, 18.76], [2.55, 10.16, 18.76], [3.04, 12.62, 18.75], [0.16, 9.32, 18.75], [0.64, 11.81, 18.75], [3.53, 7.39, 20.8], [4.01, 9.88, 20.8], [4.48, 12.36, 20.8], [1.61, 9.04, 20.82], [2.09, 11.53, 20.82], [-0.78, 8.22, 20.82], [-0.3, 10.7, 20.81], [3.08, 8.78, 22.86], [5.92, 12.09, 22.86], [1.63, 12.91, 22.87], [3.54, 11.26, 22.87], [0.66, 7.95, 22.88], [1.16, 10.42, 22.89], [-1.23, 9.62, 22.89], [4.57, 3.44, 2.11], [6.96, 2.64, 2.11], [6.46, 5.1, 2.12], [2.65, 1.79, 2.12], [0.74, 0.15, 2.13], [5.03, 0.96, 2.13], [8.88, 4.27, 2.14], [5.05, 4.83, 4.19], [5.54, 2.35, 4.18], [1.24, 1.53, 4.19], [7.45, 4.0, 4.18], [3.62, 0.69, 4.19], [3.15, 3.17, 4.19], [9.36, 5.66, 4.2], [5.55, 6.21, 6.26], [6.03, 3.73, 6.25], [6.5, 1.25, 6.25], [1.73, 2.91, 6.26], [3.64, 4.56, 6.26], [4.12, 2.07, 6.26], [7.94, 5.38, 6.25], [4.13, 5.94, 8.33], [6.52, 5.11, 8.31], [6.99, 2.63, 8.31], [8.91, 4.27, 8.32], [2.7, 1.8, 8.32], [4.61, 3.46, 8.32], [5.09, 0.97, 8.32], [1.27, 1.54, 10.37], [5.11, 4.84, 10.37], [9.41, 5.64, 10.36], [7.49, 4.0, 10.37], [7.04, 6.49, 10.36], [3.19, 3.18, 10.4], [5.57, 2.36, 10.38], [5.64, 6.27, 12.38], [6.5, 1.18, 12.39], [3.76, 4.54, 12.45], [6.07, 3.73, 12.45], [1.71, 2.92, 12.45], [8.0, 5.34, 12.45], [4.14, 2.07, 12.49], [7.33, 4.06, 14.57], [4.9, 3.27, 14.58], [7.88, 6.54, 14.58], [2.6, 2.35, 14.6], [2.96, 4.96, 14.62], [6.85, 1.6, 14.67], [5.35, 5.69, 14.62], [2.08, 3.79, 16.65], [6.36, 2.98, 16.67], [6.84, 5.46, 16.64], [4.0, 2.12, 16.68], [9.24, 6.29, 16.68], [1.62, 1.29, 16.69], [4.44, 4.62, 16.67], [7.81, 2.7, 18.74], [8.28, 5.18, 18.73], [5.43, 1.86, 18.74], [5.9, 4.35, 18.73], [6.37, 6.83, 18.71], [3.52, 3.52, 18.74], [3.99, 6.01, 18.72], [6.87, 1.6, 20.8], [7.35, 4.08, 20.8], [7.82, 6.57, 20.8], [4.96, 3.25, 20.8], [5.44, 5.73, 20.79], [2.57, 2.43, 20.81], [3.05, 4.91, 20.8], [6.42, 2.99, 22.86], [9.27, 6.3, 22.86], [4.98, 7.11, 22.86], [6.89, 5.47, 22.87], [4.01, 2.16, 22.88], [4.51, 4.63, 22.88], [2.12, 3.82, 22.88], [7.91, 9.23, 2.11], [10.3, 8.43, 2.11], [9.8, 10.9, 2.12], [5.99, 7.58, 2.12], [4.08, 5.95, 2.13], [8.38, 6.75, 2.14], [12.22, 10.06, 2.14], [8.4, 10.62, 4.18], [8.88, 8.14, 4.18], [4.58, 7.32, 4.19], [10.79, 9.8, 4.19], [6.96, 6.48, 4.19], [6.49, 8.96, 4.19], [12.7, 11.45, 4.2], [8.89, 12.0, 6.25], [9.37, 9.52, 6.25], [9.85, 7.04, 6.25], [5.07, 8.69, 6.26], [6.98, 10.35, 6.25], [7.46, 7.86, 6.25], [11.29, 11.18, 6.27], [7.47, 11.73, 8.31], [9.87, 10.91, 8.32], [10.34, 8.43, 8.31], [12.26, 10.08, 8.34], [6.04, 7.59, 8.32], [7.95, 9.25, 8.31], [8.44, 6.76, 8.31], [4.61, 7.32, 10.4], [8.46, 10.64, 10.37], [12.76, 11.47, 10.44], [10.84, 9.82, 10.38], [10.38, 12.29, 10.39], [6.54, 8.96, 10.38], [8.92, 8.16, 10.37], [8.96, 12.08, 12.4], [9.84, 6.99, 12.39], [7.1, 10.34, 12.43], [9.43, 9.55, 12.44], [5.1, 8.73, 12.44], [11.36, 11.16, 12.48], [7.51, 7.87, 12.46], [10.7, 9.86, 14.57], [8.32, 9.02, 14.57], [11.15, 12.37, 14.6], [6.08, 8.1, 14.55], [6.22, 10.65, 14.6], [10.29, 7.4, 14.66], [8.69, 11.43, 14.64], [5.36, 9.54, 16.6], [9.72, 8.77, 16.66], [10.19, 11.24, 16.66], [7.33, 7.92, 16.67], [12.58, 12.1, 16.66], [4.89, 7.13, 16.59], [7.76, 10.39, 16.67], [11.16, 8.49, 18.73], [11.64, 10.97, 18.73], [8.76, 7.67, 18.74], [9.24, 10.14, 18.73], [9.72, 12.62, 18.75], [6.84, 9.31, 18.73], [7.33, 11.79, 18.75], [10.21, 7.4, 20.8], [10.7, 9.88, 20.8], [11.17, 12.35, 20.81], [8.3, 9.05, 20.8], [8.78, 11.52, 20.81], [5.91, 8.22, 20.8], [6.4, 10.7, 20.81], [9.77, 8.79, 22.86], [12.62, 12.09, 22.86], [8.32, 12.9, 22.87], [10.23, 11.26, 22.88], [7.35, 7.95, 22.88], [7.85, 10.42, 22.88], [5.46, 9.61, 22.88]]}, "run_times": ["search for forms and paths on the learned potential PET-MAD, 2 runs (272 to 274 atoms): 2,379 to 16,013 s each on 16 vCPUs (AMD EPYC).", "r²SCAN relaxations of forms, paths and saddles in the DFT code, 30 runs (272 to 274 atoms): 169 to 2,621 s each on 32 vCPUs (AMD EPYC, Intel Xeon).", "search for forms and paths on the learned potential PET-MAD, 19 runs (107 to 274 atoms): 2 to 1,938 s each on 8 vCPUs (AMD EPYC).", "r²SCAN single point, with a search for lower electronic states, in the DFT code, 17 runs (107 to 274 atoms): 30 to 112 s each on one H200.", "r²SCAN single point, with a search for lower electronic states, in the DFT code, 4 runs (109 to 272 atoms): 38 to 85 s each on one H100.", "PBEsol stresses of the perfect crystal, for its lattice, in the DFT code (1 atoms): 4 s on 16 vCPUs (AMD EPYC).", "PBEsol single point, with a search for lower electronic states, in the DFT code, 8 runs (272 to 274 atoms): 48 to 57 s each on one H200.", "RPBE stresses of the perfect crystal, for its lattice, in the DFT code (1 atoms): 5 s on 16 vCPUs (AMD EPYC).", "RPBE single point, with a search for lower electronic states, in the DFT code, 7 runs (272 to 274 atoms): 46 to 56 s each on one H200.", "RPBE single point, with a search for lower electronic states, in the DFT code (272 atoms): 46 s on one H100.", "r²SCAN single point, with a search for lower electronic states, in the DFT code (273 atoms): 1,506 s on 32 vCPUs (AMD EPYC).", "PBEsol single point, with a search for lower electronic states, in the DFT code (273 atoms): 669 s on 32 vCPUs (AMD EPYC).", "RPBE single point, with a search for lower electronic states, in the DFT code (273 atoms): 787 s on 32 vCPUs (AMD EPYC).", "r²SCAN relaxations of forms, paths and saddles in the DFT code, 5 runs (107 to 109 atoms): 63 to 643 s each on 8 vCPUs (AMD EPYC).", "PBEsol single point, with a search for lower electronic states, in the DFT code, 5 runs (107 to 109 atoms): 311 to 353 s each on 8 vCPUs (AMD EPYC).", "RPBE single point, with a search for lower electronic states, in the DFT code, 5 runs (107 to 109 atoms): 325 to 378 s each on 8 vCPUs (AMD EPYC).", "r²SCAN single point, with a search for lower electronic states, in the DFT code (108 atoms): 371 s on 16 vCPUs (AMD EPYC)."]}